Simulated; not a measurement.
{"formula": "Y3Au4Ge4", "space_group": "Immm", "property": "orbital make-up of the electronic states", "method": {"name": "r²SCAN, with Löwdin's projections of the states", "program": "our DFT code", "known_error": "In our tests on 61 crystals, our DFT code and VASP agreed within 0.05 eV on a centre and 1 point on a share nine times in ten, but another choice of orbitals often changes a share by 10 to 60% of itself, and typically moves a centre by 0.1 eV, or by 0.3 for an early metal's d and 0.7 for a metal's p."}, "notes": ["Our DFT code projects the states on free atoms' orbitals, made orthogonal by Löwdin's method, and our own script averages over energy, so counts and shares are approximate.", "A shell's centre is the mean energy of the middle 80% of its filled states, over all its element's atoms, and its marks are the means around their 10% and 90% points. Its count includes its share of the bonds, so a formally empty shell has one too.", "Energies are from the Fermi level, and states are counted down to −12 eV, or −17 for Y 4d, Ge 4s and Ge 4p. A shell may have gaps between its marks, so its centre is a mean and needn't be a level. Weight in a distant band can pull a mark far out, and the centre too.", "Densities of states are of both spins, and are converged to about 5%, except beside narrow peaks and in dips. Those at the Fermi level are averaged over about 0.1 eV, so beside a steep edge they take in its tail.", "The rest of the states lies in shells that aren't named, such as most elements' outer s, or in no orbital, as between the atoms. Most metals' empty p shells aren't projected on, so their neighbours' counts and shares take in part of that weight.", "The d shell of Y is wide enough to take in part of the neighbours' states, so its weight in the filled states and at the Fermi level can be too high.", "These states are calculated without spin–orbit coupling, which would split Au 5d."], "structure": {"cell": {"a": 4.334, "b": 7.02, "c": 14.515}, "sites": [["Y", "2a", 0, 0, 0], ["Y", "4j", 0.5, 0, 0.3725], ["Au", "8l", 0, 0.2993, 0.3339], ["Ge", "4h", 0, 0.183, 0.5], ["Ge", "4i", 0, 0, 0.2165]], "relaxed_in": "r²SCAN", "starting_structure": "a guess, made by putting other elements into another crystal's structure, and relaxing or resizing it with learned potentials"}, "values": {"filled_shells": {"Y 4d": {"electrons_per_atom": 2.1, "centre_eV": -2.93, "lower_mark_eV": -8.2, "upper_mark_eV": -0.5}, "Au 5d": {"electrons_per_atom": 9.6, "centre_eV": -5.42, "lower_mark_eV": -6.7, "upper_mark_eV": -3.6}, "Ge 4s": {"electrons_per_atom": 1.4, "centre_eV": -9.22, "lower_mark_eV": -11.0, "upper_mark_eV": -3.2}, "Ge 4p": {"electrons_per_atom": 3.2, "centre_eV": -3.49, "lower_mark_eV": -6.9, "upper_mark_eV": -1.0}}, "states_at_the_fermi_level_per_eV_per_atom": 0.2, "mean_states_per_eV_per_atom_in_ranges_from_the_fermi_level": {"−1.5 to 0 eV": 0.39, "−0.3 to 0 eV": 0.23, "0 to 0.3 eV": 0.21, "0 to 1.5 eV": 0.36}, "shares_at_the_fermi_level_percent": {"Y 4d": 47, "Ge 4p": 27, "Au 5d": 12, "Ge 4s": 5, "the rest": 9}, "states_at_the_fermi_level_per_eV_per_atom_of_its_element": {"Y 4d": 0.35, "Au 5d": 0.069, "Ge 4s": 0.028, "Ge 4p": 0.15}}, "ground_state": {"method": "r²SCAN", "program": "our DFT code", "energy_above_hull_meV_per_atom": 32, "magnetic_order": "none"}, "notes_on_the_results": {"notes": ["Within 1.5 eV of the Fermi level the density of states, per eV and atom and averaged over about 0.1 eV, is highest (0.65) at −1.45 eV. Within 1.5 eV of the Fermi level it is lowest (0.20) at the Fermi level."]}, "run_times": {"this_property": ["Our DFT code, r²SCAN single point with density of states (11 atoms, 9×9×9 k-mesh, 16×16×16 k-mesh for the density of states): 76 s on 16 vCPUs (AMD EPYC)."]}}